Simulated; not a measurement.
{"property": "binding of a point defect to a dislocation", "host": "W", "host_structure": "bcc", "dislocation": "1/2⟨111⟩ screw dislocation", "burgers_vector": "1/2⟨111⟩, 2.73 Å long", "line": "⟨111⟩", "defect": "Ti in place of W", "series": ["Substitutes for W, and its vacancy, at the 1/2⟨111⟩ screw dislocation in W, by defect", "Ti in place of W at the dislocations of W, by dislocation", "Substitutional Ti at the 1/2⟨111⟩ screw dislocation in bcc elements, by host"], "definition": "The defect's energy in the perfect crystal less that at its best place found at the core, each over the same cell without it, so that a positive value means attraction. The defect is defined by the atoms added and removed, and may take any shape.", "cell": "A periodic cell of 693 atoms, 8.2 Å long along the line, has two straight dislocations of opposite sign. Each lies 24 Å from the nearest other, and the cell was strained to cancel its mean normal stresses across the line, which leaves shear stresses of up to 0.2 GPa. One dislocation takes the defect.", "method": "Plane-wave PAW DFT in our DFT code, at 0 K, with no vibrations or spin–orbit coupling. Every run has a cutoff of 330 eV (the middle of its fade, and below the program's default for many elements), with our DFT code's larger frozen core for W, and Gaussian smearing of 0.25 eV. PBEsol relaxed the structures, at its own lattice. The values in r²SCAN and RPBE are single points on those, scaled to each one's own volume. Each supercell's energy follows our DFT code's search for lower electronic states, magnetic ones included. The reference is a perfect supercell of 216 atoms with the same length along the line. Forces are under 0.02 eV/Å, with the atoms over 11 Å across the line from the defect held, on a 1×1×2 k-mesh that is shifted by a quarter step. Half-shifted meshes of 2×2×8 and 3×3×8 in the two cells, run from the same moments with no new search, change PBEsol's binding by +0.02 eV, which is added to each method's value. They also decide between places within 0.08 eV.", "search": "At the core the learned potential PET-MAD made 22 relaxations, from unlike sites and from random leaps. DFT relaxed 4 structures: the lowest of those and some sites picked for their strain or bonding. The perfect crystal was searched likewise, with 1 in DFT.", "known_errors": "This kind of calculation narrowly missed its check against measurements. r²SCAN gave 9 of 13 bindings within a factor of 1.5 (median error 18%), while H in Al, N in Fe, O in Ta and Ag in Al were 36 to 70% too weak. Differences between like cases had 13 of 16 signs right, but a median error of 53%, where 50% was allowed. That covers only the hosts Al, Fe, Ni, Cu, Ag, Ta and W. In a test with embedded-atom potentials, this cell bound a vacancy 0% more strongly in W and 6% more strongly in Fe than a cell over twice as wide. In 5 DFT repeats, a line at least half as long again changed the binding by 0.015 eV (3%) on average. In 11 random cases, a search twice as wide and from another seed changed none by over 0.03 eV (3%). On nine bindings in Al, Cu, Mo and W, eight of them in smaller cells, r²SCAN in VASP differed by 0.012 eV (2%) on average, and by at most 0.035 eV (9%). On 27 in Al, Nb and Ta it differed by 0.029 eV (4%) on average, and most for Fe, whose moments differed too: by 0.12 eV (14%) in Ta, and by 0.23 eV in Nb, where our DFT code found no binding. In 58 tests of r²SCAN, PBEsol and RPBE on small cells, these settings gave forces within 0.5% of those at 600 eV with the default cores.", "doubts": ["Some of these results are doubtful; see the notes after them."], "binding_energy_eV": {"PBEsol": 0.0, "r²SCAN": 0.03, "RPBE": 0.01}, "agreement": "At least one is within 0.03 eV of zero, so the sign is unsure. They span 0.03 eV, or 225% of their mean size.", "by_place": {"about": "PBEsol's binding at each unlike place that it relaxed, on the relaxations' mesh, plus the finer meshes' change of the best place's binding. So the other rows can be 0.1 eV off.", "columns": ["x from the core's middle (Å)", "y", "the clean site's volume (% over the crystal's)", "nearest atoms", "binding (eV)"], "rows": [[2.6, 1.5, 1.4, "12 W at 2.67–3.20 Å", 0.0], [-12.9, -12.0, 0.1, "14 W at 2.73–3.15 Å", 0.02, "between the dislocations"], [-14.2, -9.7, 0.1, "14 W at 2.73–3.16 Å", 0.02], [0.0, 1.5, 3.4, "12 W at 2.67–3.19 Å", -0.06]]}, "structures_in_PBEsol": {"about": "Of the main states. Atoms are given in Å from the guest, with z along the line, and at the core y normal to {110}. The crystal's nearest neighbours are 2.73 Å apart. A Löwdin charge depends on its basis, and suits only a comparison of the two places.", "clean_core": {"atoms_unlike_the_crystal's_by_common_neighbour_analysis_in_2.73_ang_of_line": {"other": 3}}, "at_the_core": {"ang_from_the_core's_middle": 3.0, "clean_site's_Voronoi_volume_percent_over_the_crystal's": 1.4, "nearest_atoms": "12 W at 2.67–3.20 Å", "ang_off_its_site": 0.0, "host_atoms_that_moved_over_0.3_bonds": 0, "Lowdin_charge_e": 0.3, "moment_added_to_the_cell_muB": 0.0, "atoms": ["Ti 0.00 0.00 0.00", "W -1.31 -2.28 0.47", "W -2.63 0.00 -0.46", "W 2.56 -0.02 0.81", "W 1.26 2.23 -0.81", "W 0.01 0.00 -2.75", "W 0.00 0.01 2.75", "W 1.28 -2.27 -1.22", "W -1.33 2.25 1.23", "W -1.32 2.23 -1.50", "W 1.27 -2.26 1.51", "W 2.55 -0.02 -1.92", "W 1.25 2.23 1.92", "W -1.30 -2.27 -2.26", "W -2.62 0.01 2.27"]}, "in_the_perfect_crystal": {"nearest_atoms": "14 W at 2.73–3.15 Å", "ang_off_its_site": 0.0, "host_atoms_that_moved_over_0.3_bonds": 0, "Lowdin_charge_e": 0.3, "moment_added_to_the_cell_muB": 0.0, "atoms": ["Ti 0.00 0.00 0.00", "W 2.58 0.00 0.91", "W -2.58 0.00 -0.91", "W 1.29 -2.23 -0.91", "W -1.29 -2.23 0.91", "W -1.29 2.23 0.91", "W 1.29 2.23 -0.91", "W 0.00 0.00 2.74", "W 0.00 0.00 -2.74", "W 1.28 2.22 1.82", "W -1.28 -2.22 -1.82", "W 1.28 -2.22 1.82", "W 2.57 0.00 -1.82", "W -2.57 0.00 1.82", "W -1.28 2.22 -1.82"]}}, "notes_on_the_results": {"doubts": ["The defect is hardly bound or is repelled, so the value is only that of the best place tried, 3 Å from the core's middle, and would tend to zero farther out."]}, "run_times": ["PBEsol relaxation of the host alone in the dipole's cell, with a search for lower electronic states, in our DFT code (693 atoms): 180 s on one H200.", "a search of a defect's sites and shapes, with the learned potential PET-MAD, 2 runs (216 to 693 atoms): 75 to 79 s each on 16 vCPUs (AMD EPYC).", "PBEsol relaxation of the defect in the dipole's cell, with a search for lower electronic states, in our DFT code (693 atoms): 172 s on one H100.", "PBEsol relaxation of the defect in the dipole's cell, with a search for lower electronic states, in our DFT code, 3 runs (693 atoms): 182 to 191 s each on one H200.", "PBEsol single point of the host alone in the dipole's cell, on a finer mesh, in our DFT code (693 atoms): 131 s on one H100.", "PBEsol single point of the defect in the dipole's cell, on a finer mesh, in our DFT code, 2 runs (693 atoms): 113 to 120 s each on one H200.", "PBEsol single point of the defect in the dipole's cell, on a finer mesh, in our DFT code (693 atoms): 139 s on one H100.", "r²SCAN single point of the defect in the dipole's cell, with a search for lower electronic states, in our DFT code (693 atoms): 288 s on one H200.", "r²SCAN single point of the host alone in the dipole's cell, with a search for lower electronic states, in our DFT code (693 atoms): 254 s on one H200.", "RPBE single point of the defect in the dipole's cell, with a search for lower electronic states, in our DFT code (693 atoms): 161 s on one H200.", "RPBE single point of the host alone in the dipole's cell, with a search for lower electronic states, in our DFT code (693 atoms): 140 s on one H200.", "PBEsol relaxation of the host alone in the perfect supercell, with a search for lower electronic states, in our DFT code (216 atoms): 1,036 s on 8 vCPUs (AMD EPYC).", "PBEsol relaxation of the defect in the perfect supercell, with a search for lower electronic states, in our DFT code (216 atoms): 1,196 s on 8 vCPUs (AMD EPYC).", "PBEsol single point of the host alone in the perfect supercell, on a finer mesh, in our DFT code (216 atoms): 25 s on one H200.", "PBEsol single point of the defect in the perfect supercell, on a finer mesh, in our DFT code (216 atoms): 29 s on one H200.", "r²SCAN single point of the defect in the perfect supercell, with a search for lower electronic states, in our DFT code (216 atoms): 1,488 s on 8 vCPUs (AMD EPYC).", "r²SCAN single point of the host alone in the perfect supercell, with a search for lower electronic states, in our DFT code (216 atoms): 1,299 s on 8 vCPUs (AMD EPYC).", "RPBE single point of the defect in the perfect supercell, with a search for lower electronic states, in our DFT code (216 atoms): 808 s on 8 vCPUs (AMD EPYC).", "RPBE single point of the host alone in the perfect supercell, with a search for lower electronic states, in our DFT code (216 atoms): 767 s on 8 vCPUs (AMD EPYC)."]}